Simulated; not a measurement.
{"series": "Adsorption of SiMe3(OEt) on bare oxides", "what_changes": "the oxide", "about": "These values are gathered from the members' own records, and the series may have further members that aren't given here. A pair of members is compared in the methods that have both. The methods disagree on it if two put it in opposite orders, each by more than any stated margin, and it's otherwise too close to tell if one is within that margin. Signs are counted likewise. A percentage is null where the mean size is within the margin. Agreement between methods doesn't show that they're right.", "quantities": [{"quantity": "adsorption energy, in eV", "methods_and_checks": ["Plane-wave PAW DFT, with one adsorbate in a periodic slab's cell. A learned potential proposed the poses, r²SCAN+rVV10 relaxed the best, and the other functionals took its lowest structure, which they relaxed again on metals and left as it was elsewhere, so another form may be lower in them. Each value is for the lowest structure found in which the adsorbate stays whole, counted from the clean slab and the free adsorbate, and is negative for binding. A member that reacted in every start, or in effect in its lowest structure, is missing. Reactions weren't searched for and no barrier was calculated, so a member with no remark on a lower product may be only metastable too. Members can also differ in their cell, as each one's coverage shows, and unlike surfaces in their slab's thickness and in how fully they're ended."], "members": [{"member": "bare Cu₂O(111)", "note": "0.8 per nm²; O bonded to the surface's Cu at 1.96 Å; counted from another form of the clean slab, 0.11 eV below its first in r²SCAN+rVV10; its class is unchecked against measurements", "r²SCAN+rVV10": -1.31, "rev-vdW-DF2": -1.05, "RPBE-D3": -1.36, "HSE06-D3": -1.43, "ωB97M-V": -1.41}, {"member": "bare α-MoO₃(010)", "note": "0.8 per nm²; no bond to the surface; the search also met a lower product of a reaction, at -0.96 eV in r²SCAN+rVV10; its class is unchecked against measurements; its own record has a doubt", "r²SCAN+rVV10": -0.4, "rev-vdW-DF2": -0.31, "RPBE-D3": -0.37, "HSE06-D3": -0.46}, {"member": "bare monoclinic WO₃(001)", "note": "0.9 per nm²; H partly bonded to the surface's W at 2.61 Å; the search also met a lower product of a reaction, at -1.29 eV in r²SCAN+rVV10; that product may have a partly filled band, so its energy may depend more than usual on the coverage; its class is unchecked against measurements; its own record has a doubt", "r²SCAN+rVV10": -0.82, "rev-vdW-DF2": -0.63, "RPBE-D3": -0.8, "HSE06-D3": -0.9, "ωB97M-V": -0.84}], "agreement": {"margin": 0.05, "all methods": {"on_each_member's_sign": {"agree": 3, "disagree": 0}, "on_each_pair's_order": {"agree": 3, "disagree": 0}}, "rev-vdW-DF2 against r²SCAN+rVV10": {"on_each_member's_sign": {"agree": 3, "disagree": 0}, "on_each_pair's_order": {"agree": 3, "disagree": 0}, "mean_difference": 0.18, "mean_absolute_difference_as_percent_of_the_mean_size": 21.3, "mean_absolute_difference_in_changes_between_members_as_percent_of_their_mean_size": 18.7}, "RPBE-D3 against r²SCAN+rVV10": {"on_each_member's_sign": {"agree": 3, "disagree": 0}, "on_each_pair's_order": {"agree": 3, "disagree": 0}, "mean_difference": 0.0, "mean_absolute_difference_as_percent_of_the_mean_size": 4.0, "mean_absolute_difference_in_changes_between_members_as_percent_of_their_mean_size": 8.8}, "HSE06-D3 against r²SCAN+rVV10": {"on_each_member's_sign": {"agree": 3, "disagree": 0}, "on_each_pair's_order": {"agree": 3, "disagree": 0}, "mean_difference": -0.0867, "mean_absolute_difference_as_percent_of_the_mean_size": 10.3, "mean_absolute_difference_in_changes_between_members_as_percent_of_their_mean_size": 6.6}, "ωB97M-V against r²SCAN+rVV10": {"on_each_member's_sign": {"agree": 2, "disagree": 0}, "on_each_pair's_order": {"agree": 1, "disagree": 0}, "mean_difference": -0.06, "mean_absolute_difference_as_percent_of_the_mean_size": 5.6, "mean_absolute_difference_in_changes_between_members_as_percent_of_their_mean_size": 16.3}}}]}